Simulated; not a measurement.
{"material": "amorphous As₃₂S₆₈", "family": "chalcogenide glasses", "design": {"Ge": 0, "As": 32, "Sb": 0, "Si": 0, "Ga": 0, "chalcogens": {"S": 100}}, "nominal_atomic_percent": {"As": 32, "S": 68.0}, "method": "One small cell of this glass, which a learned potential quenched from the melt. r²SCAN-D3 in the DFT code relaxed the atoms without spin, in a cell whose volume the potential had set, and HSE06 was run on the result. A gap lies between a cell's highest filled and lowest empty levels at Γ. The gap without tail states leaves about four orbitals per hundred atoms out of each band. The formation energy is from the elements' crystals, with no correction. The quench is many orders of magnitude faster than any real melt's, and the glass has no hydrogen or pores, so a deposited film may be denser or lighter. This composition may crystallise or unmix when it is really melted. In tests r²SCAN-D3 lowered the potential's resting cells by 20 to 75 meV/atom, so the potential's structures are approximate.", "check_against_measurements": "None of these values has been checked against measurements.", "atoms_in_the_cell": {"As": 26, "S": 55}, "shows_crystalline_order": false, "formation_energy_ev_per_atom": -0.028, "r2scan_gap_ev": 0.447, "r2scan_gap_without_tail_states_ev": 2.113, "hse06_gap_ev": 0.806, "hse06_gap_without_tail_states_ev": 2.714, "relaxation": {"converged": true, "steps": 9, "energy_change_ev": -1.666, "largest_force_left_ev_per_angstrom": 0.051}, "structure_from_the_learned_potential": {"cubic_cell_side_angstrom": 13.04, "positions_angstrom": {"As": [[11.44, 3.394, 3.233], [8.794, 7.421, 3.946], [3.234, 0.967, 5.666], [7.082, 1.74, 6.983], [4.841, 6.886, 9.285], [0.939, 9.907, 10.22], [2.259, 1.886, 8.769], [7.153, 12.694, 8.465], [5.169, 2.909, 1.954], [8.164, 4.322, 4.142], [6.246, 8.989, 8.755], [10.536, 3.629, 9.973], [2.852, 4.24, 4.439], [3.045, 1.47, 1.838], [2.095, 7.351, 5.639], [8.082, 6.207, 9.92], [1.392, 9.801, 0.309], [4.257, 11.466, 10.102], [5.595, 4.75, 12.097], [10.165, 12.244, 12.9], [5.282, 1.877, 10.279], [5.312, 7.532, 4.464], [6.645, 11.596, 5.148], [10.059, 0.178, 6.044], [8.391, 2.147, 12.136], [12.4, 6.628, 3.331]], "S": [[9.768, 5.653, 5.044], [11.394, 10.087, 6.149], [1.686, 8.743, 3.863], [9.751, 0.599, 11.173], [11.846, 0.094, 3.075], [9.276, 2.898, 2.74], [7.756, 12.576, 2.145], [5.366, 1.001, 12.412], [10.879, 8.973, 12.905], [11.992, 8.19, 6.582], [1.134, 11.462, 11.852], [11.116, 10.739, 8.101], [9.314, 2.184, 6.812], [6.09, 10.208, 10.642], [9.911, 5.479, 8.82], [11.975, 0.88, 4.991], [6.47, 5.562, 8.441], [6.853, 0.821, 4.945], [12.587, 4.527, 10.477], [5.398, 9.294, 2.979], [0.181, 5.332, 4.913], [8.007, 11.588, 0.38], [4.082, 3.75, 10.745], [7.412, 2.679, 10.133], [4.448, 8.481, 1.336], [7.659, 5.949, 2.633], [1.258, 8.235, 11.726], [7.961, 11.186, 6.96], [4.143, 12.731, 2.748], [0.375, 1.434, 9.97], [11.925, 9.75, 1.359], [11.152, 12.78, 8.001], [1.616, 3.823, 7.657], [12.198, 1.73, 1.86], [3.006, 9.858, 9.168], [2.953, 12.171, 4.339], [7.261, 8.018, 5.516], [3.375, 4.247, 6.688], [1.703, 0.362, 7.203], [8.363, 8.322, 9.157], [0.411, 2.923, 11.382], [5.019, 3.553, 4.111], [10.494, 10.462, 11.52], [0.889, 8.435, 7.256], [8.327, 11.216, 3.614], [9.753, 3.969, 12.086], [3.817, 10.048, 0.223], [1.372, 7.269, 2.445], [1.782, 2.248, 4.43], [4.301, 4.735, 0.943], [3.335, 0.776, 12.702], [5.146, 6.91, 11.529], [4.972, 12.258, 8.043], [4.084, 8.426, 6.133], [11.835, 5.068, 1.757]]}}, "structure_relaxed_by_dft": {"cubic_cell_side_angstrom": 13.04, "positions_angstrom": {"As": [[11.317, 3.437, 3.181], [8.808, 7.497, 3.816], [3.141, 1.065, 5.635], [7.183, 1.648, 7.103], [4.934, 6.816, 9.358], [0.919, 9.709, 10.142], [2.318, 2.015, 8.6], [7.213, 12.589, 8.531], [4.98, 2.986, 1.867], [8.082, 4.464, 4.17], [6.246, 8.957, 8.882], [10.672, 3.713, 10.166], [2.878, 4.307, 4.373], [2.954, 1.494, 1.66], [2.319, 7.441, 5.313], [8.138, 6.151, 10.007], [1.191, 9.427, 0.259], [4.217, 11.432, 10.197], [5.469, 4.792, 12.314], [9.908, 12.161, 13.014], [5.297, 2.1, 10.21], [5.362, 7.666, 4.464], [6.742, 11.457, 5.198], [10.09, 0.211, 6.005], [8.42, 2.185, 12.288], [12.415, 6.621, 3.192]], "S": [[9.849, 5.774, 4.88], [11.622, 9.875, 6.191], [1.554, 8.873, 3.658], [9.678, 0.561, 11.286], [11.54, 0.088, 2.993], [9.081, 2.98, 2.814], [7.909, 12.559, 2.364], [5.426, 0.896, 12.161], [10.74, 8.967, 12.761], [12.187, 7.993, 6.646], [1.038, 11.203, 11.817], [10.997, 10.671, 8.059], [9.377, 2.217, 6.839], [5.974, 10.171, 10.805], [10.03, 5.538, 8.955], [12.127, 0.415, 4.928], [6.557, 5.527, 8.491], [6.628, 0.697, 5.165], [12.696, 4.624, 10.638], [5.638, 9.337, 2.841], [0.284, 5.545, 4.832], [7.781, 11.578, 0.567], [4.075, 3.899, 10.784], [7.477, 2.765, 10.295], [4.627, 8.484, 1.262], [7.557, 6.078, 2.589], [1.076, 7.94, 11.666], [8.016, 11.131, 7.02], [4.072, 12.862, 2.79], [0.492, 1.563, 9.882], [11.946, 9.593, 1.161], [11.296, 12.672, 7.907], [1.574, 3.982, 7.636], [12.064, 1.757, 1.858], [2.957, 9.898, 9.11], [2.836, 12.289, 4.31], [7.301, 8.056, 5.5], [3.271, 4.589, 6.686], [1.657, 0.369, 7.2], [8.354, 8.302, 9.272], [0.524, 2.922, 11.409], [5.001, 3.382, 4.05], [10.271, 10.525, 11.475], [1.134, 8.052, 7.179], [8.566, 11.205, 3.778], [9.809, 3.952, 12.256], [3.598, 9.901, 0.369], [1.442, 7.391, 2.232], [1.715, 2.405, 4.434], [4.04, 4.89, 1.041], [3.424, 0.701, 12.604], [5.39, 6.947, 11.603], [5.0, 12.284, 8.167], [4.17, 8.733, 6.03], [11.952, 4.974, 1.66]]}}, "run_times": ["a learned potential's quench at 0.5 K/ps in LAMMPS, 4 melts to a run, 4 runs (400 atoms): 6,126 to 6,547 s each on 4 vCPUs (AMD EPYC).", "a learned potential's quench of 6 small cells in LAMMPS (81 atoms): 307 s on 4 vCPUs (AMD EPYC).", "r²SCAN-D3 relaxation, 6 runs (81 to 82 atoms): 85 to 396 s each on 16 vCPUs (AMD EPYC, Intel Xeon).", "r²SCAN-D3 single point, 6 runs (81 to 82 atoms): 8 to 26 s each on 16 vCPUs (AMD EPYC, Intel Xeon).", "HSE06 single point, 6 runs (81 to 82 atoms): 21 to 49 s each on 16 vCPUs (AMD EPYC, Intel Xeon)."]}